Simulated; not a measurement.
{"series": "The cleavage of fcc crystals on (1 1 1), with Ca on their sites, 1 in 4 cells", "what_changes": "the crystal", "about": "These values are gathered from the members' own records, and the series may have further members that aren't given here. A pair of members is compared in the methods that have both. The methods disagree on it if two put it in opposite orders, each by more than any stated margin, and it's otherwise too close to tell if one is within that margin. Signs are counted likewise. A percentage is null where the mean size is within the margin. Agreement between methods doesn't show that they're right.", "quantities": [{"quantity": "the change in the relaxed work of separation, in eV for each guest", "methods_and_checks": ["The work of separation is the energy to part the crystal at a cut, per unit area, and so is the sum of the two new faces' energies. The rigid one moves the two sides apart with no atom relaxed, and the traction is its slope with the opening. The relaxed work's change for each guest is the guest's energy on the new face less that in the crystal, which is the segregation energy in Rice and Wang's theory of embrittlement. A negative one weakens the crystal. The number of guests is fixed, as in a fast fracture, and every cell is neutral. r²SCAN relaxed a member in VASP 6.6.1 (a patched build), and any other functional is a single point on its structures, strained to its own lattice but for HSE06 and r²SCAN+rVV10. On the cases calculated so far, the main method missed its check against published measurements, most of them taken from abstracts or at second hand: against solutes' measured enthalpies of segregation to elements' surfaces, the sign was right in 63 of 69. The size was off by 85% (0.33 eV) at the median of 30, and typically 1.7 times the measured one, and the order was right in 87% of the pairs whose measurements differ by over 30%."], "members": [{"member": "Al", "r2SCAN": -1.27, "PBEsol": -0.92, "RPBE": -1.05, "r2SCAN+rVV10": -1.27}, {"member": "Cu", "r2SCAN": -2.76, "PBEsol": -2.61, "RPBE": -2.16, "r2SCAN+rVV10": -2.84}, {"member": "Rh", "note": "From either of two starts, a single point for PBEsol's value kept under half the moments of the state that it repeats, so it may be another magnetic state's. From either of two starts, a single point for RPBE's value kept under half the moments of the state that it repeats, so it may be another magnetic state's. r²SCAN gave the host's atoms at the faces moments of up to 0.45 μB, though the crystal isn't a magnet. It tends to overstate metals' magnetism.", "r2SCAN": -1.87, "PBEsol": -2.01, "RPBE": -1.76, "r2SCAN+rVV10": -1.97}, {"member": "Ir", "r2SCAN": -2.12, "PBEsol": -2.13, "RPBE": -2.05, "r2SCAN+rVV10": -2.22}], "agreement": {"margin": 0.03, "all methods": {"on_each_member's_sign": {"agree": 4, "disagree": 0}, "on_each_pair's_order": {"agree": 6, "disagree": 0}}, "PBEsol against r2SCAN": {"on_each_member's_sign": {"agree": 4, "disagree": 0}, "on_each_pair's_order": {"agree": 6, "disagree": 0}, "mean_difference": 0.0875, "mean_absolute_difference_as_percent_of_the_mean_size": 8.1, "mean_absolute_difference_in_changes_between_members_as_percent_of_their_mean_size": 34.5}, "RPBE against r2SCAN": {"on_each_member's_sign": {"agree": 4, "disagree": 0}, "on_each_pair's_order": {"agree": 6, "disagree": 0}, "mean_difference": 0.25, "mean_absolute_difference_as_percent_of_the_mean_size": 12.5, "mean_absolute_difference_in_changes_between_members_as_percent_of_their_mean_size": 36.0}, "r2SCAN+rVV10 against r2SCAN": {"on_each_member's_sign": {"agree": 4, "disagree": 0}, "on_each_pair's_order": {"agree": 6, "disagree": 0}, "mean_difference": -0.07, "mean_absolute_difference_as_percent_of_the_mean_size": 3.5, "mean_absolute_difference_in_changes_between_members_as_percent_of_their_mean_size": 6.8}}}, {"quantity": "the change in the peak of the rigid traction, in per cent", "methods_and_checks": ["The work of separation is the energy to part the crystal at a cut, per unit area, and so is the sum of the two new faces' energies. The rigid one moves the two sides apart with no atom relaxed, and the traction is its slope with the opening. The relaxed work's change for each guest is the guest's energy on the new face less that in the crystal, which is the segregation energy in Rice and Wang's theory of embrittlement. A negative one weakens the crystal. The number of guests is fixed, as in a fast fracture, and every cell is neutral. r²SCAN relaxed a member in VASP 6.6.1 (a patched build), and any other functional is a single point on its structures, strained to its own lattice but for HSE06 and r²SCAN+rVV10. On the cases calculated so far, the main method missed its check against published measurements, most of them taken from abstracts or at second hand: against solutes' measured enthalpies of segregation to elements' surfaces, the sign was right in 63 of 69. The size was off by 85% (0.33 eV) at the median of 30, and typically 1.7 times the measured one, and the order was right in 87% of the pairs whose measurements differ by over 30%."], "members": [{"member": "Al", "r2SCAN": -15.0, "PBEsol": -6.7, "RPBE": -12.3, "r2SCAN+rVV10": -13.7}, {"member": "Cu", "r2SCAN": -24.1, "PBEsol": -23.0, "RPBE": -23.5, "r2SCAN+rVV10": -22.7}, {"member": "Rh", "note": "From either of two starts, a single point for PBEsol's value kept under half the moments of the state that it repeats, so it may be another magnetic state's. From either of two starts, a single point for RPBE's value kept under half the moments of the state that it repeats, so it may be another magnetic state's. r²SCAN gave the host's atoms at the faces moments of up to 0.45 μB, though the crystal isn't a magnet. It tends to overstate metals' magnetism.", "r2SCAN": -16.8, "PBEsol": -17.1, "RPBE": -18.5, "r2SCAN+rVV10": -16.3}, {"member": "Ir", "r2SCAN": -13.0, "PBEsol": -13.0, "RPBE": -14.4, "r2SCAN+rVV10": -12.6}], "agreement": {"margin": 1.0, "all methods": {"on_each_member's_sign": {"agree": 4, "disagree": 0}, "on_each_pair's_order": {"agree": 5, "disagree": 1}}, "PBEsol against r2SCAN": {"on_each_member's_sign": {"agree": 4, "disagree": 0}, "on_each_pair's_order": {"agree": 5, "disagree": 1}, "mean_difference": 2.28, "mean_absolute_difference_as_percent_of_the_mean_size": 14.1, "mean_absolute_difference_in_changes_between_members_as_percent_of_their_mean_size": 76.6}, "RPBE against r2SCAN": {"on_each_member's_sign": {"agree": 4, "disagree": 0}, "on_each_pair's_order": {"agree": 5, "disagree": 1}, "mean_difference": 0.05, "mean_absolute_difference_as_percent_of_the_mean_size": 9.3, "mean_absolute_difference_in_changes_between_members_as_percent_of_their_mean_size": 43.3}, "r2SCAN+rVV10 against r2SCAN": {"on_each_member's_sign": {"agree": 4, "disagree": 0}, "on_each_pair's_order": {"agree": 6, "disagree": 0}, "mean_difference": 0.9, "mean_absolute_difference_as_percent_of_the_mean_size": 5.2, "mean_absolute_difference_in_changes_between_members_as_percent_of_their_mean_size": 10.8}}}]}